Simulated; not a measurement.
{"formula": "Ti5WMn6", "space_group": "Cmmm", "property": "Bader charges", "method": {"name": "r²SCAN, with Bader's analysis of the density", "program": "our DFT code", "known_error": "In our tests on over 100 crystals, our DFT code's and VASP's mean charges of an element differed by 0.01 e in the median, and by about 0.3 e at most, in perchlorates, where our DFT code's match a calculation with all the electrons."}, "notes": ["Sites are numbered by element in the order of the structure's list, and are given only where an element's atoms differ by 0.05 e or more.", "A Bader charge is not an oxidation state: in a salt it's usually smaller, and in an alloy it also counts how the atoms share the space.", "Our own script averages the atoms' charges, and gives any maximum of the density on a bond between two like atoms of a non-metal or metalloid to those atoms.", "Electrons between the atoms, as in an electride, count as an atom's unless the density has a maximum there.", "The values leave out spin–orbit coupling.", "The remaining notes are on the crystal's structure and ground state.", "r²SCAN can give a metal moments that are too large, or that the real one lacks, and can choose the wrong order."], "values": {"mean_charges_e": {"Ti": 1.18, "W": -0.38, "Mn": -0.92}, "charges_of_unlike_sites_e": {"Mn1": -0.8, "Mn2": -0.98}, "mean_basin_volumes_Å3": {"Ti": 9.9, "W": 17.5, "Mn": 15.4}}, "structure": {"cell": {"a": 4.226, "b": 12.652, "c": 5.963}, "sites": [["Ti", "2a", 0, 0, 0], ["Ti", "4i", 0, 0.3332, 0], ["Ti", "4j", 0, 0.3321, 0.5], ["W", "2d", 0, 0, 0.5], ["Mn", "4l", 0, 0.5, 0.2547], ["Mn", "8n", 0, 0.1647, 0.252]], "relaxed_in": "r²SCAN", "starting_structure": "a guess, made by putting other elements into another crystal's structure, and relaxing or resizing it with learned potentials"}, "ground_state": {"method": "r²SCAN", "program": "our DFT code", "energy_above_hull_meV_per_atom": 23, "magnetic_order": "ferrimagnetic"}, "run_times": {"this_property": ["Our DFT code, r²SCAN single point with Bader charges (12 atoms, 540 k-points, spin-polarised): 71 s on 16 vCPUs (AMD EPYC)."]}}